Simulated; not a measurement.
{"series": "Wet etching by H₂O₂ with F⁻, as an oxidant, with 3 further water molecules: Ge–H, with H or GeH₃ on the centre", "what_changes": "the number of GeH₃ groups on the centre", "about": "These values are gathered from the members' own records, and the series may have further members that aren't given here. A pair of members is compared in the methods that have both. The methods disagree on it if two put it in opposite orders, each by more than any stated margin, and it's otherwise too close to tell if one is within that margin. Signs are counted likewise. A percentage is null where the mean size is within the margin. Agreement between methods doesn't show that they're right.", "quantities": [{"quantity": "the free-energy barrier at 25 °C, in kJ/mol, as the largest rise from the separate reactants, their complex or an intermediate", "methods_and_checks": ["Each cluster is a free molecule, whose name gives the bond that breaks after a dash, or as atoms 1 and 2 of its SMILES, and one step's rate isn't a film's etch rate. The functionals' values are def2-TZVPD single points by PySCF 2.15.1, in SMD water unless another continuum is named, on B3LYP-D4's structures, which a learned potential proposed, and with B3LYP-D4's vibrations. Any CCSD(T) is Psi4 1.11's DLPNO, with MP2's correction to the basis limit and ωB97M-V's solvation. The separate reactants are the cluster alone, and the etchant with its waters, each at 1 mol/L but for water, which is pure. Every method's barrier is along the path whose top is the lowest found by ωB97M-V, though it may start from a minimum beside that path, and every method's highest free energy is on that same path, which needn't be the lowest by the other methods. These calculations missed their check against measurements. ωB97M-V's barriers are 13 kJ/mol (17%) off on average for molecules in water, and order 49 of 53 clearly different pairs rightly, but its differences are about as far off as the measured ones are large. Against films' etch rates it's 27 kJ/mol (30%) off for Si, Ge and their compounds, and 44 (54%) too low for metals' oxides. It orders only 24 of 35 clear pairs of films rightly, and wrongly makes nitride faster than silica in dilute HF, and Ge slower than Si in H₂O₂.", "In our oxidations by peroxides, ωB97M-V is on average 14 kJ/mol (about 12% of the barrier) above CCSD(T) at 100 highest saddles whose O–O is over 1.7 Å, by up to 49, but on average level with it at 292 shorter ones. So a barrier with a long O–O is probably too high, and its choice between two mechanisms with unlike O–O lengths is unreliable.", "The products' complex is the lowest oxidised form that was found, which may lie further steps beyond the last saddle.", "The etchant's parts start together, and the cost of bringing them together from a dilute bath is left out."], "members": [{"member": "GeH₃–H", "note": "Oxidation in one step. Its zero leaves out the coming together of F⁻ and H₂O₂ from a dilute bath, whose free energy is −6 kJ/mol by ωB97M-V at 1 mol/L, from three waters round each. Its record lists a doubt.", "ωB97M-V": 182.2, "LC-ωPBE-D3(BJ)": 206.0, "ωB97M-V in C-PCM": 186.8}, {"member": "GeH₂(GeH₃)–H", "note": "Oxidation in one step. Its zero leaves out the coming together of F⁻ and H₂O₂ from a dilute bath, whose free energy is −6 kJ/mol by ωB97M-V at 1 mol/L, from three waters round each. Its record lists a doubt.", "ωB97M-V": 184.5, "PBE0-D3(BJ)": 149.5, "r²SCAN-D4": 108.9, "LC-ωPBE-D3(BJ)": 211.7, "ωB97M-V in C-PCM": 187.7}, {"member": "GeH(GeH₃)₂–H", "note": "Oxidation in one step. Its zero leaves out the coming together of F⁻ and H₂O₂ from a dilute bath, whose free energy is −6 kJ/mol by ωB97M-V at 1 mol/L, from three waters round each. Its record lists a doubt.", "ωB97M-V": 178.0, "PBE0-D3(BJ)": 143.7, "r²SCAN-D4": 103.6, "LC-ωPBE-D3(BJ)": 204.2, "ωB97M-V in C-PCM": 180.6}, {"member": "Ge(GeH₃)₃–H", "note": "Oxidation in one step. Its zero leaves out the coming together of F⁻ and H₂O₂ from a dilute bath, whose free energy is −6 kJ/mol by ωB97M-V at 1 mol/L, from three waters round each. Its record lists a doubt.", "ωB97M-V": 173.2, "PBE0-D3(BJ)": 139.4, "r²SCAN-D4": 99.6, "LC-ωPBE-D3(BJ)": 198.8, "ωB97M-V in C-PCM": 175.9}]}, {"quantity": "the path's highest free energy above the separate reactants at 25 °C, in kJ/mol", "methods_and_checks": ["Each cluster is a free molecule, whose name gives the bond that breaks after a dash, or as atoms 1 and 2 of its SMILES, and one step's rate isn't a film's etch rate. The functionals' values are def2-TZVPD single points by PySCF 2.15.1, in SMD water unless another continuum is named, on B3LYP-D4's structures, which a learned potential proposed, and with B3LYP-D4's vibrations. Any CCSD(T) is Psi4 1.11's DLPNO, with MP2's correction to the basis limit and ωB97M-V's solvation. The separate reactants are the cluster alone, and the etchant with its waters, each at 1 mol/L but for water, which is pure. Every method's barrier is along the path whose top is the lowest found by ωB97M-V, though it may start from a minimum beside that path, and every method's highest free energy is on that same path, which needn't be the lowest by the other methods. These calculations missed their check against measurements. ωB97M-V's barriers are 13 kJ/mol (17%) off on average for molecules in water, and order 49 of 53 clearly different pairs rightly, but its differences are about as far off as the measured ones are large. Against films' etch rates it's 27 kJ/mol (30%) off for Si, Ge and their compounds, and 44 (54%) too low for metals' oxides. It orders only 24 of 35 clear pairs of films rightly, and wrongly makes nitride faster than silica in dilute HF, and Ge slower than Si in H₂O₂.", "In our oxidations by peroxides, ωB97M-V is on average 14 kJ/mol (about 12% of the barrier) above CCSD(T) at 100 highest saddles whose O–O is over 1.7 Å, by up to 49, but on average level with it at 292 shorter ones. So a barrier with a long O–O is probably too high, and its choice between two mechanisms with unlike O–O lengths is unreliable.", "The products' complex is the lowest oxidised form that was found, which may lie further steps beyond the last saddle.", "The etchant's parts start together, and the cost of bringing them together from a dilute bath is left out."], "members": [{"member": "GeH₃–H", "ωB97M-V": 182.2, "LC-ωPBE-D3(BJ)": 206.0, "ωB97M-V in C-PCM": 186.8}, {"member": "GeH₂(GeH₃)–H", "ωB97M-V": 184.5, "PBE0-D3(BJ)": 149.5, "r²SCAN-D4": 108.9, "LC-ωPBE-D3(BJ)": 211.7, "ωB97M-V in C-PCM": 187.7}, {"member": "GeH(GeH₃)₂–H", "ωB97M-V": 178.0, "PBE0-D3(BJ)": 143.7, "r²SCAN-D4": 103.6, "LC-ωPBE-D3(BJ)": 204.2, "ωB97M-V in C-PCM": 180.6}, {"member": "Ge(GeH₃)₃–H", "ωB97M-V": 173.2, "PBE0-D3(BJ)": 139.4, "r²SCAN-D4": 99.6, "LC-ωPBE-D3(BJ)": 198.8, "ωB97M-V in C-PCM": 175.9}]}]}